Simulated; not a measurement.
{"formula": "Cs2LiCmCl6", "space_group": "Fm-3m", "property": "Bader charges", "method": {"name": "r²SCAN+rVV10, with Bader's analysis of the density", "program": "our DFT code", "known_error": "In our tests on over 100 crystals, our DFT code's and VASP's mean charges of an element differed by 0.01 e in the median, and by about 0.3 e at most, in perchlorates, where our DFT code's match a calculation with all the electrons."}, "notes": ["A Bader charge is not an oxidation state: in a salt it's usually smaller, and in an alloy it also counts how the atoms share the space.", "Our own script averages the atoms' charges, and gives any maximum of the density on a bond between two like atoms of a non-metal or metalloid to those atoms.", "The values leave out spin–orbit coupling.", "The remaining notes are on the crystal's structure and ground state.", "Nearly all the compounds of Cm from which the hull is built are copies of like elements' compounds, so a missing competing phase is likelier than usual.", "The gap of a halide in r²SCAN+rVV10 is typically 25 to 35% too narrow, by our tests.", "With spin–orbit coupling a gap in r²SCAN+rVV10 is usually too narrow, so it needn't be nearer the real one than the gap without.", "r²SCAN+rVV10 can choose the wrong magnetic order, or give one to a crystal that really has none."], "caution": "The crystal's structure or ground state is in some doubt; see the notes after the results.", "values": {"mean_charges_e": {"Cs": 0.88, "Li": 0.92, "Cm": 2.03, "Cl": -0.78}, "mean_basin_volumes_Å3": {"Cs": 37.0, "Li": 3.7, "Cm": 18.6, "Cl": 32.0}}, "structure": {"cell": {"a": 10.49}, "sites": [["Cs", "8c", 0.25, 0.25, 0.25], ["Li", "4a", 0, 0, 0], ["Cm", "4b", 0.5, 0.5, 0.5], ["Cl", "24e", 0.244, 0, 0]], "relaxed_in": "r²SCAN+rVV10", "starting_structure": "a guess, made by putting other elements into another crystal's structure, with its cell estimated from like compounds, by learned potentials and a fit to DFT's volumes"}, "ground_state": {"method": "r²SCAN+rVV10", "program": "our DFT code", "energy_above_hull_meV_per_atom": 0, "magnetic_order": "ferromagnetic", "kind_of_order_is_decided_in_this_method": false}, "notes_on_the_results": {"notes": ["The remaining notes are on the crystal's structure and ground state.", "The magnetic order is undecided, since the lowest states are too close to rank with confidence. The spins lie 7.4 Å or more apart and hardly couple, so they would be paramagnetic at all but the lowest temperatures."]}, "run_times": {"this_property": ["Our DFT code, r²SCAN+rVV10 single point with Bader charges (10 atoms, 128 k-points, spin-polarised): 93 s on 4 vCPUs (Intel Xeon)."]}}